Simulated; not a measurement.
{"material": "P-62m TaN(10-11) on R-3m RbSmO₂(10-14)", "family": "metals on semiconductors and insulators", "design": {"substrate": "RbSmO2", "film": "TaN", "fit": 1}, "method": "One abrupt interface between two stoichiometric slabs in vacuum, at 0 K, with the film strained to the substrate. Indices are on the axes of each space group's standard setting. Each crystal was relaxed beforehand in r²SCAN+rVV10 in VASP. The learned potential PET-MAD ranked its faces and endings, and with D3 chose the arrangement, and but for magnetic metals and some other magnets set the film's thinning and inner displacements and each slab's far face, which DFT holds as they are. r²SCAN+rVV10 in our DFT code (PAW, 480 eV, dipole correction) relaxed up to 6 Å on each side of the interface, and the same atoms of each slab alone, for up to three pairs of endings. The values are those of the pair with the highest work of separation less the cost of its two cuts, which is the potential's less what the bare slabs gain in DFT. Band edges are those of the unstrained bulk crystals in HSE06, plus any spin–orbit shift from r²SCAN in VASP, lined up by the atoms' potentials in each slab's middle, and followed to the interface along any field there.", "check_against_measurements": {"summary": "The barriers were compared with published measurements on 249 pairs, whatever face was measured and with a pair's two barriers related by its measured gap, and were 0.45 eV off for electrons and 0.53 for holes (root mean square), with the largest misses on wide gaps. Their differences between two substrates under one metal beat predicting none, though for electrons only narrowly without the gaps of over 5 eV, but those between two metals on one substrate didn't: they were 0.44 eV off against 0.38, though 70% of those measured at 0.2 eV or more had the right sign. The works were compared with those of 62 pairs, mostly from liquid drops on ceramics or glass and then raised by 28% (the median by which the solid metals' calculated surface energies exceed their liquids' measured surface tensions), and were 0.76 J/m² too high on average, most of all on nitrides, SiC and diamond, and their differences were worse than predicting none (1.04 against 0.54 J/m²). The dipole is unchecked. Where two metals' barriers were calculated to differ by 0.65 eV or more, the measured difference was typically a third of that, so a ranking of metals is the calculation's, and may not hold in real contacts. The 25 electron barriers that were calculated at 0.6 eV or less, with 1.5 eV or more for holes, were 0.5 eV too low on average. About a fifth of the library was added after this comparison: most of its magnets, ordered alloys and semimetals, every crystal of over 24 atoms, and those with Pr, Nd or a noble gas. Eleven electron barriers with those metals, seven of them Cr's, were then 0.77 eV off, or 0.43 without Cr on BN, which was 2.2 eV too low. Three more were stopped unfinished.", "properties": {"electron barrier": {"bar": "missed, with an error in a change of substrate of 0.63 eV, against a bar of 0.40 and 1.31 for predicting no change", "least_change_taken_as_resolved": "0.65 eV"}, "hole barrier": {"bar": "missed, with an error in a change of substrate of 0.80 eV, against a bar of 0.40 and 1.71 for predicting no change", "least_change_taken_as_resolved": "0.8 eV"}}, "failed": {"a barrier's change between two metals on one substrate": "an error of 0.44 eV, against a bar of 0.40 and 0.38 for predicting no change", "work of separation": "an error in a change of 1.04 J/m², against a bar of 0.45 and 0.54 for predicting no change"}}, "known_limit": "Against measurements of liquid metals on crystals with a gap, this method's works of separation did worse than predicting no change. They are those of ideal, clean faces, and can be many times the measured ones, above all on diamond, SiC and nitrides. Where our DFT code holds a lanthanide's 4f shell in the core, it uses pslibrary's PAW files with an added f projector. That projector was set by agreement with VASP, so a repeat in VASP isn't wholly independent.", "warnings": ["The 4f electrons of Sm are held in the core, as for a trivalent atom, by pslibrary's PAW files with an added f projector that was set by agreement with VASP.", "Nothing tests how far the two crystals would react in time, or whether this interface could be grown. Other faces, endings or oxygen contents can give very different values."], "caution": "Some of these results are doubtful; see the notes after them.", "substrate": {"formula": "RbSmO2", "space_group": "R-3m", "lattice_lengths_A": [3.572, 3.572, 19.51], "face": "(10-14)", "cells_in_the_ending": 1, "outer_planes_before_relaxing": "RbSmO, O at 0.5 Å, RbSmO at 2.8 Å", "on_the_relaxed_bare_face": "each element's outermost atom lies at a depth of 0.0 Å for Rb, 0.2 Å for O and 0.4 Å for Sm", "hse06_gap_eV": 4.88, "r2scan_rvv10_gap_without_spin_orbit_coupling_eV": 3.89, "spin_orbit_coupling_included": true, "bare_ionisation_energy_eV": 4.72, "bare_electron_affinity_eV": -0.17}, "film": {"formula": "TaN", "space_group": "P-62m", "lattice_lengths_A": [5.193, 5.193, 2.905], "face": "(10-11)", "cells_in_the_ending": 1, "outer_planes_before_relaxing": "N, Ta at 0.6 Å, TaN at 1.0 Å, Ta at 1.4 Å", "on_the_relaxed_bare_face": "each element's outermost atom lies at a depth of 0.0 Å for N and 0.6 Å for Ta", "note": "The lattice lengths are the unstrained crystal's, and the bare levels the strained film's.", "bare_work_function_eV": 4.06}, "fit": "4 cells of TaN(10-11) on 4 of RbSmO₂(10-14), with [1-210] along [4-40-1], in 110.0 Å² and 232 atoms; the film is strained by +3.6% and −4.5% in the plane and +0.6% along its normal", "values": {"electron_barrier_eV": 0.66, "hole_barrier_eV": 4.22, "work_of_separation_J_per_m2": 1.27, "shortest_distance_across_A": 2.03, "interface_dipole_eV": 3.56}, "standard_errors": {"electron_barrier_eV": 0.05, "hole_barrier_eV": 0.05, "interface_dipole_eV": 0.05}, "definitions": {"electron_barrier_eV": "The substrate's conduction edge less the Fermi level.", "hole_barrier_eV": "The Fermi level less the substrate's valence edge.", "work_of_separation_J_per_m2": "The energy to part the interface into two relaxed slabs, with the film still strained.", "shortest_distance_across_A": "The shortest distance between an atom of the substrate and one of the film.", "interface_dipole_eV": "How far joining raises the film's levels against the substrate's, from where a common vacuum level puts them.", "standard_errors": "Rough allowances for tied endings, a field in a slab, charge in r²SCAN's bands or a semimetal's gap on the k-mesh. They aren't statistical, and leave out the method's own error."}, "search": ["the learned potential PET-MAD, with D3's dispersion, relaxed 32 placings, and has a work of separation of 1.31 J/m² for this one", "RbSmO₂ ends, before relaxing and in one cell of its face, in RbSmO, O at 0.5 Å, RbSmO at 2.8 Å", "TaN ends, before relaxing and in one cell of its face, in N, Ta at 0.6 Å, TaN at 1.0 Å, Ta at 1.4 Å", "the potential has no spin, and was given Y in place of Sm"], "other_endings": [], "bonding": "shortest distance across 2.03 Å (Ta–O, the film's atom first); contacts within 1.17 times their covalent radii and 0.7 Å of both atoms' shortest: Ta–O 4.5 per nm² at 2.03–2.20 Å, N–Sm 4.5 per nm² at 2.61–3.04 Å, N–Rb 4.5 per nm² at 2.77–3.13 Å, Ta–Rb 2.7 per nm² at 3.09–3.67 Å, Ta–Sm 1.8 per nm² at 3.26–3.34 Å", "structure": {"cell_A": [[7.144, 7.701, 0.0], [-7.144, 7.701, 0.0], [0.0, 0.0, 43.2]], "symbols": "O Rb Sm O O Rb Sm O O Rb Sm O O Rb Sm O O Rb Sm O O Rb Sm O O Rb Sm O O Rb Sm O O Rb Sm O O Rb Sm O O Rb Sm O O Rb Sm O O Rb Sm O O Rb Sm O O Rb Sm O O Rb Sm O O Rb Sm O O Rb Sm O O Rb Sm O O Rb Sm O O Rb Sm O O Rb Sm O O Rb Sm O O Rb Sm O O Rb Sm O O Rb Sm O O Rb Sm O O Rb Sm O N Ta Ta N Ta N N Ta Ta N Ta N N Ta Ta N Ta N N Ta Ta N Ta N N Ta Ta N Ta N N Ta Ta N Ta N N Ta Ta N Ta N N Ta Ta N Ta N N Ta Ta N Ta N N Ta Ta N Ta N N Ta Ta N Ta N N Ta Ta N Ta N N Ta Ta N Ta N N Ta Ta N Ta N N Ta Ta N Ta N N Ta Ta N Ta N N Ta Ta N Ta N N Ta Ta N Ta N N Ta Ta N Ta N N Ta Ta N Ta N", "substrate_atoms": 112, "positions_from_the_learned_potential_A": [[-1.79, 7.98, 7.1], [3.58, 5.52, 6.84], [-3.58, 9.34, 7.34], [-1.79, 10.92, 7.44], [-3.57, 9.55, 9.49], [5.36, 7.12, 9.71], [-1.79, 11.07, 9.7], [3.57, 4.83, 9.98], [-1.79, 11.08, 12.01], [-3.57, 8.78, 12.25], [3.57, 4.92, 12.25], [5.36, 6.47, 12.49], [-0.0, 12.73, 14.63], [-1.79, 10.43, 14.87], [5.36, 6.58, 14.87], [-3.57, 8.13, 15.11], [5.36, 6.69, 17.24], [3.57, 4.39, 17.48], [-3.57, 8.24, 17.48], [-1.79, 9.79, 17.72], [0.01, 8.36, 19.77], [5.35, 5.97, 19.94], [-1.81, 9.81, 19.91], [-3.64, 11.38, 20.27], [-1.87, 9.89, 22.13], [-3.53, 7.91, 22.55], [-3.47, 11.41, 22.51], [-1.74, 12.72, 22.42], [-5.36, 7.98, 7.1], [0.01, 5.52, 6.84], [-0.0, 1.64, 7.34], [1.79, 3.22, 7.44], [-0.0, 1.85, 9.49], [1.79, 7.12, 9.71], [1.78, 3.37, 9.7], [-0.0, 4.83, 9.98], [1.79, 3.38, 12.01], [0.0, 1.07, 12.25], [0.0, 4.92, 12.25], [1.79, 6.47, 12.49], [3.57, 5.03, 14.63], [1.79, 2.73, 14.87], [1.79, 6.58, 14.87], [0.0, 0.43, 15.11], [1.79, 6.69, 17.24], [0.0, 4.39, 17.48], [0.0, 0.54, 17.48], [1.79, 2.08, 17.72], [-3.58, 8.34, 19.76], [1.74, 6.04, 20.11], [1.76, 2.18, 20.0], [-0.1, 3.56, 20.56], [1.88, 2.21, 22.18], [0.04, 15.2, 22.58], [0.21, 3.49, 22.88], [1.58, 5.4, 23.18], [1.78, 7.98, 7.1], [0.01, 13.22, 6.84], [-0.0, 9.34, 7.34], [1.79, 10.92, 7.44], [-0.0, 9.55, 9.49], [-5.35, 7.12, 9.71], [1.78, 11.07, 9.7], [-0.0, 12.53, 9.98], [1.79, 11.08, 12.01], [0.0, 8.78, 12.25], [-0.0, 12.63, 12.25], [-5.36, 6.47, 12.49], [-3.57, 5.03, 14.63], [1.79, 10.43, 14.87], [-5.36, 6.58, 14.87], [0.0, 8.13, 15.11], [-5.36, 6.69, 17.24], [-0.0, 12.09, 17.48], [-0.0, 8.24, 17.48], [1.79, 9.79, 17.72], [3.62, 8.39, 19.77], [-5.34, 6.05, 19.94], [1.83, 9.84, 20.03], [0.08, 11.33, 20.23], [1.82, 9.97, 22.23], [-0.06, 7.59, 22.76], [-0.14, 11.19, 22.41], [1.1, 11.97, 24.22], [5.35, 7.98, 7.1], [-3.56, 5.52, 6.84], [3.57, 9.34, 7.34], [-1.79, 3.22, 7.44], [3.57, 9.55, 9.49], [-1.78, 7.12, 9.71], [-1.79, 3.37, 9.7], [-3.57, 4.83, 9.98], [-1.79, 3.38, 12.01], [3.57, 8.78, 12.25], [-3.57, 4.92, 12.25], [-1.79, 6.47, 12.49], [-0.0, 5.03, 14.63], [-1.79, 2.73, 14.87], [-1.79, 6.58, 14.87], [3.57, 8.13, 15.11], [-1.79, 6.69, 17.24], [-3.57, 4.39, 17.48], [3.57, 8.24, 17.48], [-1.79, 2.08, 17.72], [-0.04, 0.66, 19.78], [-1.74, 5.9, 20.28], [-1.8, 2.16, 19.95], [3.72, 11.35, 20.64], [5.17, 9.77, 23.21], [3.63, 7.42, 22.64], [3.45, 11.24, 23.03], [-1.47, 4.9, 23.37], [-5.61, 7.71, 36.36], [-3.81, 7.23, 35.76], [-0.53, 7.56, 35.5], [0.68, 9.18, 35.55], [-2.9, 10.1, 35.1], [-2.26, 7.96, 34.5], [-4.65, 6.63, 33.97], [-2.7, 6.06, 33.43], [-4.89, 8.46, 33.06], [-3.53, 9.97, 33.03], [-1.76, 8.89, 32.63], [-1.23, 6.84, 32.06], [-0.0, 9.35, 31.52], [-3.4, 10.72, 30.98], [-3.81, 7.3, 30.6], [-2.47, 8.83, 30.57], [-0.67, 7.75, 30.16], [-5.52, 7.64, 29.63], [1.08, 8.21, 29.07], [-2.33, 9.55, 28.57], [-2.72, 6.18, 28.15], [-1.35, 7.68, 28.11], [-4.97, 8.56, 27.76], [-4.46, 6.47, 27.22], [-3.2, 8.99, 26.7], [-1.23, 8.37, 26.09], [1.9, 8.97, 25.74], [-5.61, 8.47, 25.63], [-3.87, 7.3, 25.49], [0.2, 9.31, 24.84], [3.32, 9.63, 36.36], [5.12, 9.16, 35.76], [1.25, 1.78, 35.5], [2.46, 3.4, 35.55], [-1.12, 4.32, 35.1], [-0.48, 2.18, 34.5], [4.28, 8.55, 33.97], [6.23, 7.99, 33.43], [4.04, 10.38, 33.06], [-1.74, 4.19, 33.03], [0.03, 3.11, 32.63], [0.55, 1.06, 32.06], [1.78, 3.57, 31.52], [-1.61, 4.94, 30.98], [5.12, 9.22, 30.6], [-0.69, 3.05, 30.57], [1.09, 2.0, 30.18], [3.43, 9.57, 29.57], [-4.29, 10.14, 29.09], [-0.54, 3.84, 28.47], [6.2, 8.13, 28.13], [0.39, 1.96, 28.1], [3.98, 10.54, 27.6], [4.48, 8.49, 27.13], [-1.41, 3.38, 26.45], [0.62, 2.66, 26.06], [-3.39, 10.84, 25.84], [3.28, 10.44, 25.46], [5.16, 9.35, 25.19], [2.15, 3.44, 24.79], [-2.04, 11.56, 36.36], [-0.24, 11.08, 35.76], [3.04, 11.41, 35.5], [-2.9, 5.33, 35.55], [0.67, 13.95, 35.1], [1.31, 11.81, 34.5], [-1.08, 10.48, 33.97], [0.88, 9.91, 33.43], [-1.32, 12.31, 33.06], [0.04, 13.82, 33.03], [1.81, 12.74, 32.63], [2.34, 10.69, 32.06], [-3.58, 5.49, 31.52], [0.17, 14.57, 30.98], [-0.23, 11.15, 30.6], [1.1, 12.68, 30.57], [2.9, 11.62, 30.15], [-1.95, 11.48, 29.63], [-2.49, 4.38, 29.04], [1.23, 13.43, 28.55], [0.9, 10.02, 28.13], [2.21, 11.58, 28.09], [-1.39, 12.41, 27.77], [-0.88, 10.33, 27.26], [0.35, 12.9, 26.65], [2.29, 12.28, 26.02], [-1.66, 5.15, 25.34], [-2.07, 12.33, 25.7], [-0.32, 11.2, 25.47], [-3.61, 5.54, 24.61], [-0.25, 5.78, 36.36], [1.55, 5.31, 35.76], [4.83, 5.63, 35.5], [6.03, 7.25, 35.55], [2.45, 8.17, 35.1], [3.1, 6.03, 34.5], [0.71, 4.7, 33.97], [2.66, 4.14, 33.43], [0.47, 6.53, 33.06], [1.83, 8.04, 33.03], [3.6, 6.96, 32.63], [4.13, 4.91, 32.06], [5.35, 7.42, 31.52], [1.96, 8.79, 30.98], [1.55, 5.37, 30.6], [2.89, 6.9, 30.57], [4.67, 5.85, 30.18], [-0.14, 5.69, 29.6], [-0.72, 14.01, 29.09], [3.03, 7.68, 28.5], [2.67, 4.25, 28.16], [3.98, 5.81, 28.12], [0.42, 6.59, 27.66], [0.99, 4.57, 27.14], [2.17, 7.1, 26.56], [4.19, 6.51, 26.09], [0.1, 14.79, 25.87], [-0.23, 6.52, 25.57], [1.59, 5.44, 25.18], [5.62, 7.38, 24.83]], "relaxed_positions_A": [[-1.79, 7.98, 7.1], [3.58, 5.52, 6.84], [-3.58, 9.34, 7.34], [-1.79, 10.92, 7.44], [-3.57, 9.55, 9.49], [5.36, 7.12, 9.71], [-1.79, 11.07, 9.7], [3.57, 4.83, 9.98], [-1.79, 11.08, 12.01], [-3.57, 8.78, 12.25], [3.57, 4.92, 12.25], [5.36, 6.47, 12.49], [0.0, 12.73, 14.63], [-1.79, 10.43, 14.87], [5.36, 6.58, 14.87], [-3.57, 8.13, 15.11], [5.36, 6.69, 17.24], [3.57, 4.39, 17.48], [-3.57, 8.24, 17.48], [-1.79, 9.79, 17.72], [0.0, 8.34, 19.84], [5.34, 5.98, 20.04], [-1.83, 9.86, 20.01], [-3.64, 11.45, 20.36], [-1.88, 9.88, 22.28], [-3.54, 7.82, 22.63], [-3.5, 11.46, 22.74], [-1.7, 12.79, 22.55], [-5.36, 7.98, 7.1], [0.01, 5.52, 6.84], [-0.0, 1.64, 7.34], [1.79, 3.22, 7.44], [-0.0, 1.85, 9.49], [1.79, 7.12, 9.71], [1.78, 3.37, 9.7], [-0.0, 4.83, 9.98], [1.79, 3.38, 12.01], [0.0, 1.07, 12.25], [0.0, 4.92, 12.25], [1.79, 6.47, 12.49], [3.57, 5.03, 14.63], [1.79, 2.73, 14.87], [1.79, 6.58, 14.87], [0.0, 0.43, 15.11], [1.79, 6.69, 17.24], [0.0, 4.39, 17.48], [0.0, 0.54, 17.48], [1.79, 2.08, 17.72], [-3.59, 8.31, 19.83], [1.73, 6.05, 20.26], [1.76, 2.21, 20.11], [-0.07, 3.65, 20.58], [1.87, 2.15, 22.33], [-0.01, 15.22, 22.7], [0.19, 3.54, 23.12], [1.6, 5.48, 23.35], [1.78, 7.98, 7.1], [0.01, 13.22, 6.84], [-0.0, 9.34, 7.34], [1.79, 10.92, 7.44], [-0.0, 9.55, 9.49], [-5.35, 7.12, 9.71], [1.78, 11.07, 9.7], [-0.0, 12.53, 9.98], [1.79, 11.08, 12.01], [0.0, 8.78, 12.25], [0.0, 12.63, 12.25], [-5.36, 6.47, 12.49], [-3.57, 5.03, 14.63], [1.79, 10.43, 14.87], [-5.36, 6.58, 14.87], [0.0, 8.13, 15.11], [-5.36, 6.69, 17.24], [0.0, 12.09, 17.48], [0.0, 8.24, 17.48], [1.79, 9.79, 17.72], [3.62, 8.35, 19.84], [-5.34, 6.04, 20.03], [1.81, 9.84, 20.1], [0.05, 11.38, 20.3], [1.9, 9.99, 22.34], [-0.16, 7.6, 22.97], [-0.12, 11.2, 22.57], [1.15, 12.05, 24.4], [5.35, 7.98, 7.1], [-3.56, 5.52, 6.84], [3.57, 9.34, 7.34], [-1.79, 3.22, 7.44], [3.57, 9.55, 9.49], [-1.78, 7.12, 9.71], [-1.79, 3.37, 9.7], [-3.57, 4.83, 9.98], [-1.79, 3.38, 12.01], [3.57, 8.78, 12.25], [-3.57, 4.92, 12.25], [-1.79, 6.47, 12.49], [0.0, 5.03, 14.63], [-1.79, 2.73, 14.87], [-1.79, 6.58, 14.87], [3.57, 8.13, 15.11], [-1.79, 6.69, 17.24], [-3.57, 4.39, 17.48], [3.57, 8.24, 17.48], [-1.79, 2.08, 17.72], [-0.06, 0.64, 19.85], [-1.72, 5.98, 20.3], [-1.79, 2.19, 20.03], [3.68, 11.48, 20.58], [5.14, 9.85, 23.39], [3.59, 7.52, 22.76], [3.48, 11.38, 23.16], [-1.54, 4.99, 23.55], [-5.56, 7.82, 36.55], [-3.76, 7.34, 35.95], [-0.49, 7.67, 35.7], [0.72, 9.29, 35.75], [-2.86, 10.21, 35.3], [-2.22, 8.07, 34.7], [-4.6, 6.74, 34.17], [-2.65, 6.17, 33.62], [-4.84, 8.57, 33.26], [-3.48, 10.08, 33.22], [-1.71, 9.0, 32.83], [-1.19, 6.95, 32.25], [0.04, 9.46, 31.72], [-3.35, 10.83, 31.18], [-3.76, 7.41, 30.79], [-2.43, 8.94, 30.77], [-0.63, 7.86, 30.36], [-5.48, 7.74, 29.82], [1.13, 8.33, 29.28], [-2.28, 9.68, 28.76], [-2.69, 6.29, 28.35], [-1.32, 7.8, 28.32], [-4.93, 8.68, 27.96], [-4.43, 6.59, 27.41], [-3.17, 9.12, 26.91], [-1.22, 8.52, 26.27], [1.89, 9.05, 25.95], [-5.58, 8.6, 25.89], [-3.86, 7.43, 25.67], [0.2, 9.43, 25.02], [3.37, 9.74, 36.55], [5.17, 9.27, 35.95], [1.3, 1.89, 35.7], [2.51, 3.51, 35.75], [-1.07, 4.43, 35.3], [-0.43, 2.29, 34.7], [4.33, 8.66, 34.17], [6.28, 8.1, 33.62], [4.09, 10.49, 33.26], [-1.7, 4.3, 33.22], [0.07, 3.22, 32.83], [0.6, 1.17, 32.25], [1.83, 3.68, 31.72], [-1.57, 5.05, 31.18], [5.17, 9.33, 30.79], [-0.64, 3.16, 30.77], [1.14, 2.1, 30.37], [3.47, 9.67, 29.78], [-4.24, 10.26, 29.3], [-0.51, 3.94, 28.68], [6.22, 8.25, 28.34], [0.44, 2.07, 28.33], [4.01, 10.62, 27.83], [4.5, 8.57, 27.31], [-1.4, 3.45, 26.69], [0.61, 2.76, 26.26], [-3.41, 10.96, 26.04], [3.29, 10.52, 25.73], [5.19, 9.42, 25.39], [2.09, 3.52, 24.99], [-1.99, 11.67, 36.55], [-0.19, 11.19, 35.95], [3.09, 11.52, 35.7], [-2.85, 5.44, 35.75], [0.71, 14.06, 35.3], [1.35, 11.92, 34.7], [-1.03, 10.59, 34.17], [0.92, 10.02, 33.62], [-1.27, 12.42, 33.26], [0.09, 13.93, 33.22], [1.86, 12.85, 32.83], [2.38, 10.8, 32.25], [-3.53, 5.61, 31.72], [0.22, 14.68, 31.18], [-0.19, 11.26, 30.79], [1.14, 12.79, 30.77], [2.94, 11.72, 30.35], [-1.91, 11.59, 29.83], [-2.45, 4.48, 29.25], [1.28, 13.54, 28.74], [0.89, 10.14, 28.36], [2.24, 11.67, 28.31], [-1.36, 12.51, 27.97], [-0.86, 10.45, 27.43], [0.39, 13.02, 26.86], [2.32, 12.42, 26.23], [-1.63, 5.25, 25.58], [-2.04, 12.43, 25.93], [-0.3, 11.32, 25.63], [-3.55, 5.64, 24.87], [-0.21, 5.89, 36.55], [1.59, 5.42, 35.95], [4.87, 5.74, 35.7], [6.08, 7.36, 35.75], [2.5, 8.29, 35.3], [3.14, 6.14, 34.7], [0.75, 4.81, 34.17], [2.71, 4.25, 33.62], [0.51, 6.64, 33.26], [1.87, 8.15, 33.22], [3.64, 7.07, 32.83], [4.17, 5.02, 32.25], [5.4, 7.53, 31.72], [2.0, 8.9, 31.18], [1.6, 5.48, 30.79], [2.93, 7.02, 30.77], [4.71, 5.95, 30.37], [-0.11, 5.81, 29.79], [-0.67, 14.12, 29.29], [3.08, 7.79, 28.7], [2.66, 4.37, 28.36], [4.02, 5.9, 28.33], [0.45, 6.7, 27.87], [0.98, 4.68, 27.32], [2.2, 7.2, 26.8], [4.19, 6.59, 26.26], [0.13, 14.89, 26.05], [-0.21, 6.64, 25.78], [1.61, 5.53, 25.38], [5.62, 7.47, 25.04]], "largest_force_eV_per_A": 0.32}, "notes_on_the_results": {"warnings": ["The slab of RbSmO₂ carries a field, by which its levels are put 0.34 eV lower at the interface than in its middle. The values are less sure for that.", "The joined cell has rearranged, moving an atom of O in RbSmO₂ by 1.9 Å, and another search could end elsewhere.", "Relaxation hadn't settled in the joined cell (0.32 eV/Å)."]}, "run_times": ["structure search with the learned potential PET-MAD and D3 (232 atoms): 391 s on 16 vCPUs (Intel Xeon).", "r²SCAN+rVV10 potentials and edges of a bulk crystal in our DFT code (4 atoms): 6 s on 16 vCPUs (Intel Xeon).", "HSE06 band edges of a bulk crystal in our DFT code (4 atoms): 40 s on 16 vCPUs (AMD EPYC).", "r²SCAN+rVV10 relaxation of a slab in our DFT code, 2 runs (232 atoms): 9,260 to 12,662 s each on 16 vCPUs (Intel Xeon).", "r²SCAN+rVV10 relaxation of a slab in our DFT code (232 atoms): 13,659 s on 16 vCPUs (Intel Xeon).", "r²SCAN+rVV10 single point of a slab in our DFT code (232 atoms): 6,167 s on 60 vCPUs (Intel Xeon).", "r²SCAN+rVV10 relaxation of a slab in our DFT code, 2 runs (112 to 120 atoms): 192 to 262 s each on 16 vCPUs (Intel Xeon).", "r²SCAN+rVV10 single point of a slab in our DFT code, 2 runs (112 to 120 atoms): 80 to 215 s each on 16 vCPUs (Intel Xeon)."]}